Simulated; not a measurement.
{"material": "Pm-3m RbGeI₃(110) on Fm-3m SrCl₂(110)", "family": "junctions of semiconductors and insulators", "design": {"substrate": "SrCl2", "film": "RbGeI3", "fit": 1}, "method": "One abrupt interface between two stoichiometric slabs in vacuum, at 0 K, with the film strained to the substrate. Indices are on the axes of each space group's standard setting. Each crystal was relaxed beforehand in r²SCAN+rVV10 in VASP. The learned potential PET-MAD ranked its faces and endings, and with D3 chose the arrangement, and but for magnetic metals and some other magnets set the film's thinning and inner displacements and each slab's far face, which DFT holds as they are. r²SCAN+rVV10 in our DFT code (PAW, 480 eV, dipole correction) relaxed up to 6 Å on each side of the interface, and the same atoms of each slab alone, for up to three pairs of endings. The values are those of the pair with the highest work of separation less the cost of its two cuts, which is the potential's less what the bare slabs gain in DFT. Band edges are those of the unstrained bulk crystals in HSE06, plus any spin–orbit shift from r²SCAN in VASP, lined up by the atoms' potentials in each slab's middle, and followed to the interface along any field there.", "check_against_measurements": {"summary": "The valence offsets were compared with published measurements on 103 pairs, whatever face was measured, and the conduction offsets on 40, many of them derived from measured gaps. They were 0.91 and 0.93 eV off (root mean square). Half of the valence offsets were within 0.38 eV, but 19 missed by over 1 eV, and the worst by 3.9 eV. Sorted afterwards, those with a face that is said to be made neutral by a partly filled plane, or with a warning of a field, did no better than predicting no change, and those with a gap of over 6 eV were about 1.2 eV off. The work and the dipole are unchecked. About a fifth of the library was added after this comparison: most of its magnets, ordered alloys and semimetals, every crystal of over 24 atoms, and those with Pr, Nd or a noble gas.", "properties": {"valence offset": {"bar": "missed, with a mean error in a change of 0.92 eV, against a bar of 0.35 and 1.76 for predicting no change", "least_change_taken_as_resolved": "0.95 eV"}, "conduction offset": {"bar": "missed, with a mean error in a change of 0.70 eV, against a bar of 0.35 and 1.42 for predicting no change", "least_change_taken_as_resolved": "0.95 eV"}}}, "known_limit": "Our DFT code often warns that a k-mesh, which is shifted off Γ, lacks the crystal's symmetry. For 107 bulk crystals with that warning, the HSE06 gaps were within 0.1 eV of VASP's. Its effect on the slabs is untested.", "warnings": ["Nothing tests how far the two crystals would react in time, or whether this interface could be grown. Other faces, endings or oxygen contents can give very different values."], "caution": "Some of these results are doubtful; see the notes after them.", "substrate": {"formula": "SrCl2", "space_group": "Fm-3m", "lattice_lengths_A": [6.962, 6.962, 6.962], "face": "(110)", "cells_in_the_ending": 1, "outer_planes_before_relaxing": "SrCl₂, SrCl₂ at 2.5 Å", "on_the_relaxed_bare_face": "each element's outermost atom lies at a depth of 0.0 Å for Cl and 0.3 Å for Sr", "hse06_gap_eV": 6.65, "r2scan_rvv10_gap_without_spin_orbit_coupling_eV": 5.85, "spin_orbit_coupling_included": true, "bare_ionisation_energy_eV": 7.22, "bare_electron_affinity_eV": 0.57}, "film": {"formula": "RbGeI3", "space_group": "Pm-3m", "lattice_lengths_A": [5.826, 5.826, 5.826], "face": "(110)", "cells_in_the_ending": 1, "outer_planes_before_relaxing": "I, RbGeI at 2.1 Å (the cut goes through a plane of I₂, and leaves it partly filled, with I)", "on_the_relaxed_bare_face": "each element's outermost atom lies at a depth of 0.0 Å for I, 1.4 Å for Ge and 2.0 Å for Rb", "note": "The lattice lengths are the unstrained crystal's, and the bare levels the strained film's.", "hse06_gap_eV": 0.36, "r2scan_rvv10_gap_without_spin_orbit_coupling_eV": 0.33, "spin_orbit_coupling_included": true, "bare_ionisation_energy_eV": 4.76, "bare_electron_affinity_eV": 4.4}, "fit": "2 cells of RbGeI₃(110) on 3 of SrCl₂(110), with [1-10] along [1-1-2], in 102.8 Å² and 132 atoms; the film is strained by +3.5% and +3.5% in the plane and −2.2% along its normal", "values": {"valence_offset_eV": 3.05, "conduction_offset_eV": -3.23, "work_of_separation_J_per_m2": 0.24, "shortest_distance_across_A": 3.21, "interface_dipole_eV": 0.6, "alignment": "straddling (type I), with the lower conduction edge in RbGeI₃ and the higher valence edge in RbGeI₃"}, "standard_errors": {}, "definitions": {"valence_offset_eV": "The film's valence edge less the substrate's.", "conduction_offset_eV": "The film's conduction edge less the substrate's.", "work_of_separation_J_per_m2": "The energy to part the interface into two relaxed slabs, with the film still strained.", "shortest_distance_across_A": "The shortest distance between an atom of the substrate and one of the film.", "interface_dipole_eV": "How far joining raises the film's levels against the substrate's, from where a common vacuum level puts them."}, "search": ["the learned potential PET-MAD, with D3's dispersion, relaxed 32 placings, and has a work of separation of 0.24 J/m² for this one", "SrCl₂ ends, before relaxing and in one cell of its face, in SrCl₂, SrCl₂ at 2.5 Å", "RbGeI₃ ends, before relaxing and in one cell of its face, in I, RbGeI at 2.1 Å (the cut goes through a plane of I₂, and leaves it partly filled, with I)"], "other_endings": [], "bonding": "shortest distance across 3.21 Å (I–Sr, the film's atom first); contacts within 1.17 times their covalent radii and 0.7 Å of both atoms' shortest: I–Sr 2.9 per nm² at 3.21–3.83 Å, Rb–Cl 1.9 per nm² at 3.43–3.60 Å", "structure": {"cell_A": [[4.923, 6.962, 0.0], [-9.846, 6.962, 0.0], [0.0, 0.0, 56.0]], "symbols": "Sr Cl Cl Sr Cl Cl Sr Cl Cl Sr Cl Cl Sr Cl Cl Sr Cl Cl Sr Cl Cl Sr Cl Cl Sr Cl Cl Sr Cl Cl Sr Cl Cl Sr Cl Cl Sr Cl Cl Sr Cl Cl Sr Cl Cl Sr Cl Cl Sr Cl Cl Sr Cl Cl Sr Cl Cl Sr Cl Cl Sr Cl Cl Sr Cl Cl Sr Cl Cl Sr Cl Cl I Rb Ge I I I Rb Ge I I I Rb Ge I I I Rb Ge I I I Rb Ge I I I Rb Ge I I I Rb Ge I I I Rb Ge I I I Rb Ge I I I Rb Ge I I I Rb Ge I I I Rb Ge I I", "substrate_atoms": 72, "positions_from_the_learned_potential_A": [[-2.47, 10.45, 6.86], [-4.93, 12.14, 6.55], [-4.92, 8.75, 6.54], [-4.92, 6.96, 8.97], [-2.46, 8.68, 9.12], [-7.38, 5.25, 9.12], [-2.46, 10.44, 11.55], [-4.92, 12.18, 11.55], [-4.92, 8.7, 11.55], [-4.92, 6.96, 14.01], [-2.46, 8.7, 14.01], [-7.38, 5.22, 14.01], [-2.46, 10.44, 16.47], [-4.92, 12.18, 16.47], [-4.92, 8.7, 16.47], [-4.92, 6.96, 18.93], [-2.46, 8.7, 18.93], [-2.46, 12.18, 18.93], [-2.43, 10.47, 21.48], [-4.88, 12.16, 21.38], [-4.92, 8.74, 21.37], [-4.86, 7.03, 23.7], [-2.41, 8.76, 23.9], [-7.27, 5.28, 23.99], [2.46, 3.48, 6.86], [-0.0, 5.18, 6.55], [-0.0, 1.79, 6.54], [0.0, 0.0, 8.97], [-7.38, 8.68, 9.12], [2.46, 5.25, 9.12], [2.46, 3.48, 11.55], [0.0, 5.22, 11.55], [-0.0, 1.74, 11.55], [0.0, 0.0, 14.01], [-7.38, 8.7, 14.01], [2.46, 5.22, 14.01], [2.46, 3.48, 16.47], [0.0, 5.22, 16.47], [0.0, 1.74, 16.47], [0.0, 0.0, 18.93], [-7.38, 8.7, 18.93], [2.46, 5.22, 18.93], [-7.39, 10.43, 21.47], [-0.04, 5.15, 21.28], [0.01, 1.73, 21.39], [-4.94, 13.88, 23.67], [-7.42, 8.66, 24.0], [2.38, 5.3, 23.74], [-2.47, 3.48, 6.86], [-4.93, 5.18, 6.55], [-0.0, 8.75, 6.54], [0.0, 6.96, 8.97], [2.46, 8.68, 9.12], [-2.46, 5.25, 9.12], [-2.46, 3.48, 11.55], [-4.92, 5.22, 11.55], [0.0, 8.7, 11.55], [-0.0, 6.96, 14.01], [-2.46, 1.74, 14.01], [-2.46, 5.22, 14.01], [-2.46, 3.48, 16.47], [-4.92, 5.22, 16.47], [0.0, 8.7, 16.47], [-0.0, 6.96, 18.93], [-2.46, 1.74, 18.93], [-2.46, 5.22, 18.93], [-2.46, 3.47, 21.53], [-4.91, 5.24, 21.38], [0.02, 8.76, 21.31], [-0.02, 6.95, 23.53], [2.49, 8.66, 23.97], [-2.47, 5.27, 23.93], [-7.87, 7.09, 49.46], [-4.77, 6.34, 47.46], [-4.24, 12.1, 48.07], [-2.26, 10.2, 47.92], [-6.17, 9.71, 46.06], [-8.69, 6.17, 45.55], [-2.28, 10.01, 43.79], [-7.2, 8.27, 43.79], [-4.74, 6.53, 43.79], [-8.43, 6.53, 41.77], [-5.97, 10.01, 41.77], [-4.74, 6.53, 39.76], [-4.74, 11.75, 39.76], [-2.28, 10.01, 39.76], [-5.97, 10.01, 37.74], [-8.43, 6.53, 37.74], [-2.28, 10.01, 35.73], [-7.2, 8.27, 35.73], [-4.74, 6.53, 35.73], [-8.43, 6.53, 33.72], [-5.97, 10.01, 33.72], [-4.74, 6.53, 31.7], [-4.74, 11.75, 31.7], [-2.28, 10.01, 31.7], [-6.25, 9.78, 29.84], [-8.4, 6.33, 29.57], [-1.65, 10.59, 26.95], [-6.68, 9.07, 27.19], [-4.71, 7.0, 27.09], [-5.11, 11.08, 26.22], [-2.94, 3.61, 49.46], [0.15, 2.86, 47.46], [0.68, 8.62, 48.07], [2.66, 6.72, 47.92], [-1.25, 6.23, 46.06], [-3.77, 2.69, 45.55], [2.64, 6.53, 43.79], [-2.28, 4.79, 43.79], [0.18, 3.04, 43.79], [-3.51, 3.04, 41.77], [-1.05, 6.53, 41.77], [0.18, 3.04, 39.76], [0.18, 8.27, 39.76], [2.64, 6.53, 39.76], [-1.05, 6.53, 37.74], [-3.51, 3.04, 37.74], [2.64, 6.53, 35.73], [-2.28, 4.79, 35.73], [0.18, 3.04, 35.73], [-3.51, 3.04, 33.72], [-1.05, 6.53, 33.72], [0.18, 3.04, 31.7], [0.18, 8.27, 31.7], [2.64, 6.53, 31.7], [-1.43, 5.97, 30.08], [-3.75, 2.86, 29.45], [3.07, 6.79, 28.17], [-1.83, 5.09, 27.5], [0.05, 3.08, 27.43], [-0.17, 7.17, 26.72]], "relaxed_positions_A": [[-2.47, 10.45, 6.86], [-4.93, 12.14, 6.55], [-4.92, 8.75, 6.54], [-4.92, 6.96, 8.97], [-2.46, 8.68, 9.12], [-7.38, 5.25, 9.12], [-2.46, 10.44, 11.55], [-4.92, 12.18, 11.55], [-4.92, 8.7, 11.55], [-4.92, 6.96, 14.01], [-2.46, 8.7, 14.01], [-7.38, 5.22, 14.01], [-2.46, 10.44, 16.47], [-4.92, 12.18, 16.47], [-4.92, 8.7, 16.47], [-4.92, 6.96, 18.93], [-2.46, 8.7, 18.93], [-2.46, 12.18, 18.93], [-2.44, 10.48, 21.47], [-4.88, 12.16, 21.38], [-4.93, 8.74, 21.38], [-4.86, 7.03, 23.71], [-2.41, 8.75, 23.9], [-7.28, 5.29, 24.0], [2.46, 3.48, 6.86], [-0.0, 5.18, 6.55], [-0.0, 1.79, 6.54], [0.0, 0.0, 8.97], [-7.38, 8.68, 9.12], [2.46, 5.25, 9.12], [2.46, 3.48, 11.55], [0.0, 5.22, 11.55], [0.0, 1.74, 11.55], [0.0, 0.0, 14.01], [-7.38, 8.7, 14.01], [2.46, 5.22, 14.01], [2.46, 3.48, 16.47], [0.0, 5.22, 16.47], [0.0, 1.74, 16.47], [0.0, 0.0, 18.93], [-7.38, 8.7, 18.93], [2.46, 5.22, 18.93], [-7.39, 10.43, 21.46], [-0.04, 5.15, 21.28], [0.01, 1.73, 21.39], [-4.95, 13.89, 23.67], [-7.42, 8.67, 24.03], [2.37, 5.31, 23.73], [-2.47, 3.48, 6.86], [-4.93, 5.18, 6.55], [-0.0, 8.75, 6.54], [0.0, 6.96, 8.97], [2.46, 8.68, 9.12], [-2.46, 5.25, 9.12], [-2.46, 3.48, 11.55], [-4.92, 5.22, 11.55], [0.0, 8.7, 11.55], [0.0, 6.96, 14.01], [-2.46, 1.74, 14.01], [-2.46, 5.22, 14.01], [-2.46, 3.48, 16.47], [-4.92, 5.22, 16.47], [0.0, 8.7, 16.47], [0.0, 6.96, 18.93], [-2.46, 1.74, 18.93], [-2.46, 5.22, 18.93], [-2.46, 3.47, 21.52], [-4.91, 5.24, 21.4], [0.01, 8.76, 21.31], [-0.02, 6.95, 23.51], [2.48, 8.67, 23.98], [-2.46, 5.27, 23.95], [-7.86, 7.09, 49.43], [-4.77, 6.34, 47.42], [-4.24, 12.11, 48.04], [-2.26, 10.21, 47.88], [-6.17, 9.72, 46.02], [-8.68, 6.18, 45.52], [-2.27, 10.01, 43.75], [-7.2, 8.27, 43.75], [-4.74, 6.53, 43.75], [-8.43, 6.53, 41.74], [-5.97, 10.01, 41.74], [-4.74, 6.53, 39.73], [-4.74, 11.75, 39.73], [-2.27, 10.01, 39.73], [-5.97, 10.01, 37.71], [-8.43, 6.53, 37.71], [-2.27, 10.01, 35.7], [-7.2, 8.27, 35.7], [-4.74, 6.53, 35.7], [-8.43, 6.53, 33.68], [-5.97, 10.01, 33.68], [-4.74, 6.53, 31.67], [-4.74, 11.75, 31.67], [-2.27, 10.01, 31.67], [-6.24, 9.77, 29.83], [-8.41, 6.31, 29.53], [-1.67, 10.58, 26.92], [-6.7, 9.04, 27.19], [-4.68, 7.01, 27.12], [-5.14, 11.02, 26.19], [-2.94, 3.61, 49.43], [0.15, 2.86, 47.42], [0.69, 8.63, 48.04], [2.67, 6.73, 47.88], [-1.24, 6.24, 46.02], [-3.76, 2.7, 45.52], [2.65, 6.53, 43.75], [-2.27, 4.79, 43.75], [0.19, 3.05, 43.75], [-3.51, 3.05, 41.74], [-1.04, 6.53, 41.74], [0.19, 3.05, 39.73], [0.19, 8.27, 39.73], [2.65, 6.53, 39.73], [-1.04, 6.53, 37.71], [-3.51, 3.05, 37.71], [2.65, 6.53, 35.7], [-2.27, 4.79, 35.7], [0.19, 3.05, 35.7], [-3.51, 3.05, 33.68], [-1.04, 6.53, 33.68], [0.19, 3.05, 31.67], [0.19, 8.27, 31.67], [2.65, 6.53, 31.67], [-1.42, 5.98, 30.06], [-3.76, 2.85, 29.43], [3.07, 6.81, 28.11], [-1.85, 5.1, 27.49], [0.1, 3.13, 27.4], [-0.19, 7.15, 26.71]], "largest_force_eV_per_A": 0.033}, "notes_on_the_results": {"warnings": ["RbGeI₃'s bare levels, and so the dipole, are those of its partly filled plane, and may be far from a real surface's. So may the line-up, where the crystals hardly bond.", "The joined cell has rearranged, moving an atom of I in RbGeI₃ by 1.5 Å, and another search could end elsewhere."]}, "run_times": ["structure search with the learned potential PET-MAD and D3 (132 atoms): 192 s on 16 vCPUs (AMD EPYC).", "r²SCAN+rVV10 potentials and edges of a bulk crystal in our DFT code, 2 runs (3 to 5 atoms): 4 to 12 s each on 16 vCPUs (AMD EPYC, Intel Xeon).", "HSE06 band edges of a bulk crystal in our DFT code, 2 runs (3 to 5 atoms): 5 to 18 s each on 16 vCPUs (AMD EPYC).", "r²SCAN+rVV10 relaxation of a slab in our DFT code, 3 runs (60 to 132 atoms): 37 to 238 s each on 16 vCPUs (Intel Xeon).", "r²SCAN+rVV10 single point of a slab in our DFT code, 3 runs (60 to 132 atoms): 57 to 501 s each on 16 vCPUs (Intel Xeon)."]}